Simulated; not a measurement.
{"property": "energy of slip along a plane", "host": "AlSb", "host_structure": "zinc-blende", "slip": "slip by 1/6[1 1 -2] on (1 1 1), in the glide set", "condition": "10×10²⁰ free electrons per cm³", "series": ["The slip by 1/6[1 1 -2] on (1 1 1), in the glide set in zinc-blende AlSb, by free carriers"], "definition": "It's the generalised stacking-fault energy: the excess over the perfect crystal, for each unit of area, as the crystal above a plane slips on that below. Its highest value is the unstable fault energy, and isn't a dislocation's Peierls barrier. On the straight path the atoms and the cell relax only along the normal. No atom relaxes along the vector, and the plane keeps its smallest cell, so a lower route may exist. The carriers have a uniform background of opposite charge in place of dopants, in the neutral crystal's lattice. The smearing weakens their binding, and a deep level can draw only on the carriers of this short cell.", "method": "r²SCAN, with plane waves and PAW, in a leaning periodic cell of 12 atoms with no vacuum, and one slip plane in its 21 Å. The learned potential PET-MAD mapped 99 shifts, up to 0.9 Å to either side of the straight path, in the unstrained neutral crystal. It found no route over 4% lower, and r²SCAN's top fell by under 2% when it was shaken and freed sideways. The plane waves faded out smoothly about a cutoff of 300 eV, with Gaussian smearing of 0.1 eV, and energies are taken to zero width. It was relaxed on 9×9×1 k-points, and its energy is on 19×19×2. The DFT code's search for lower electronic states ran on each final structure, and included magnetic ones. HSE06, PBEsol and LDA repeated the highest points and the end as single points on r²SCAN's structures, at 300, 300 and 300 eV. The structures were scaled by 0.997 for PBEsol and 0.989 for LDA, which brings the pure host to that functional's own volume. HSE06 took the coarser mesh, and its energies add r²SCAN's change from that to the finer one. There is no spin–orbit coupling, and no vibration or temperature. Neighbours are listed out to 3.26 Å, or to 1.22 times the nearest one's distance if that is more.", "known_errors": "The energy of slip hasn't been checked against measurements. Cells half as long again moved six curves' tops by 0.3% on average. A search on a wider grid, with about four times the points, found no lower unbroken path for any of 20 curves drawn at random. The effect of strain or of carriers hasn't been checked against measurements.", "geometry_r2SCAN": {"vector_in_the_printed_cells_ang": [2.184, 1.261, 0.0], "its_length_ang": 2.522, "gap_between_the_atomic_planes_ang": 0.892}, "straight_path": {"highest_energy_mJ_per_m2": {"r2SCAN": 1091, "HSE06": 1103, "PBEsol": 1065, "LDA": 1096}, "agreement": "The methods agree on the sign. They span 38, or 3% of their mean size.", "its_share_of_the_vector": 0.5, "steepest_slope_r2SCAN_GPa": 14.36, "curve_r2SCAN": {"share_of_the_vector": [0.1, 0.2, 0.3, 0.4, 0.5, 0.6, 0.7, 0.8, 0.9, 1.0], "energy_mJ_per_m2": [177, 526, 837, 1029, 1091, 1030, 841, 535, 193, 21.2], "restoring_stress_GPa": [12.26, 14.12, 10.26, 5.05, 0.02, -4.97, -10.06, -13.82, -12.0, 0.0], "expansion_along_the_normal_ang": [0.03, 0.12, 0.22, 0.29, 0.31, 0.29, 0.24, 0.15, 0.06, 0.02], "shortest_distance_across_the_plane_ang": ["Sb–Al 2.58", "Sb–Al 2.54", "Sb–Al 2.53", "Sb–Al 2.52", "Sb–Al 2.52", "Sb–Al 2.52", "Sb–Al 2.53", "Sb–Al 2.54", "Sb–Al 2.59", "Sb–Al 2.67"]}, "at_the_highest_point_r2SCAN": {"on_the_coarser_mesh_mJ_per_m2": 1099, "nearest_inequivalent_atoms": [{"element": "Sb", "height_ang": -4.17, "neighbours_ang": "1 Al at 2.673, 3 Al at 2.679", "bader_charge_e": -1.85}, {"element": "Al", "height_ang": -3.26, "neighbours_ang": "1 Sb at 2.632, 3 Sb at 2.679", "bader_charge_e": 1.84}, {"element": "Sb", "height_ang": -0.63, "neighbours_ang": "2 Al at 2.523, 1 Al at 2.632", "bader_charge_e": -1.85}, {"element": "Al", "height_ang": 0.63, "neighbours_ang": "2 Sb at 2.523, 1 Sb at 2.646", "bader_charge_e": 1.76}, {"element": "Sb", "height_ang": 3.28, "neighbours_ang": "1 Al at 2.646, 3 Al at 2.674", "bader_charge_e": -1.89}, {"element": "Al", "height_ang": 4.17, "neighbours_ang": "4 Sb at 2.674", "bader_charge_e": 1.8}], "cell_ang": [[4.368, 0.0, 0.0], [2.184, 3.783, 0.0], [1.092, 0.631, 21.711]], "atoms_ang": ["Al 2.184 1.261 0.327", "Sb 2.184 1.261 3.003", "Al 4.368 2.522 3.904", "Sb 4.368 2.522 6.577", "Al 6.553 3.783 7.479", "Sb 6.553 3.783 10.111", "Al 3.276 1.892 11.375", "Sb 3.276 1.892 14.020", "Al 5.461 3.153 14.909", "Sb 5.461 3.153 17.582", "Al 1.092 0.631 18.470", "Sb 1.092 0.631 21.147"]}}, "energy_at_the_straight_path's_end_mJ_per_m2": {"r2SCAN": 21.2, "HSE06": 17.3, "PBEsol": 14.8, "LDA": 16.4}, "perfect_crystal_r2SCAN": {"space_group": "F-43m (216)", "unstrained_cell_to_which_the_indices_refer": {"a_ang": 6.178, "b_ang": 6.178, "c_ang": 6.178, "alpha": 90.0, "beta": 90.0, "gamma": 90.0}, "bulk_modulus_at_fixed_shape_and_sites_GPa": 56, "unstrained_gap_eV": 1.5, "atoms": [{"element": "Al", "neighbours_ang": "4 Sb at 2.675", "bader_charge_e": 1.81}, {"element": "Sb", "neighbours_ang": "4 Al at 2.675", "bader_charge_e": -1.87}]}, "run_times": ["r²SCAN relaxation of the perfect crystal, in the DFT code (2 atoms): 8 s on 8 vCPUs (AMD EPYC).", "a search of paths of slip on the learned potential PET-MAD (8 atoms): 14 s on 16 vCPUs (AMD EPYC).", "r²SCAN single points of the perfect crystal, in the DFT code (12 atoms): 47 s on 8 vCPUs (Intel Xeon).", "r²SCAN relaxations and single points along a slip, in the DFT code, 2 runs (12 atoms): 145 to 782 s each on 16 vCPUs (Intel Xeon).", "HSE06 single points on r²SCAN's structures, in the DFT code (12 atoms): 133 s on 16 vCPUs (Intel Xeon).", "PBEsol search for the perfect crystal's volume, in the DFT code (2 atoms): 4 s on 8 vCPUs (AMD EPYC).", "PBEsol single points on r²SCAN's structures, in the DFT code (12 atoms): 67 s on 16 vCPUs (Intel Xeon 6975P-C).", "LDA search for the perfect crystal's volume, in the DFT code (2 atoms): 4 s on 8 vCPUs (AMD EPYC).", "LDA single points on r²SCAN's structures, in the DFT code (12 atoms): 71 s on 16 vCPUs (Intel Xeon)."]}